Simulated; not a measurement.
{"reaction": "PtCl2(CO) + N2H4 → Pt(NH2)2Cl2(CO)", "what": "Oxidative addition in the gas: the metal inserts into the N–NH2 bond of N2H4.", "about": "One reaction of two uncharged molecules in the gas. The first is a precursor for atomic layer or chemical vapour deposition, a fragment of one or the product of its earlier exchanges, and the other a co-reactant, etchant, by-product or radical that it may meet. Such reactions run where doses overlap, and are only analogues of those on a surface. The reaction was listed by rule, so the same pair may react faster in another way, and its molecules may never have been made. Each is taken as a monomer, though some, such as BH3 and many of Al's, dimerise. Formulas show which atoms are joined, and no multiple bonds.", "method": {"program": "PySCF 2.15.1, in Gaussian basis sets with density fitting. Elements beyond Kr have scalar-relativistic core potentials, and lighter ones no relativity.", "search": "The learned potential OrbMol-v2 searched each molecule's shapes, conformers and spins. It sought the path from random guesses with the bonds half made, and by drawing the free molecules together, and followed each saddle down on both sides. Isomers of one complex are taken to interconvert freely.", "structures": "The lowest few forms of each molecule and the lowest path's saddles were relaxed in ωB97X-D3(BJ), in def2-TZVP with def2-SVP on C and H. So were that path's intermediates, and the reactants' complex and the deepest one where the potential binds them by over 34 kJ/mol, in one whole spin. That functional also gave the harmonic vibrations (by finite differences), the dipoles, the Mayer bond orders and the Hirshfeld charges, whose free atoms are spherical, spin-restricted Hartree–Fock ones.", "energies": "Single points on those structures in def2-TZVPD, with no counterpoise correction. ωB97M-V is the main method, and each molecule has the spin that is lowest in it. Open shells are unrestricted, and so is a singlet saddle, pair's complex or molecule with a partly filled d shell, where ωB97X-D3(BJ) finds that lower. Those states were tested for stability only in that functional, from which the others start. The d⁰ molecules of Cr, Ru and Os were tested too, unless a doubt says otherwise, but are taken as open shells only where all four functionals prefer that by 8 kJ/mol or more, since exact exchange favours it. Other singlet molecules are restricted and untested. r²SCAN has no exact exchange, and usually puts barriers too low. Spin–orbit coupling is left out, but for the levels of free O, OH and halogen atoms, which are from separate first-order PBE0 runs in our DFT code.", "CCSD(T)": "On restricted Hartree–Fock orbitals with a frozen core, in def2-TZVPP, plus MP2's change on going to def2-QZVPP. It isn't extrapolated to a complete basis. Transition metals' outer s and p shells, and the d shells of Ga to Br and In to I, are correlated in these valence bases with no counterpoise correction, which overbinds their saddles and complexes (by up to 26 kJ/mol, or 39%, in a few tests in MP2).", "thermal_terms": "Ideal gases at 1 bar, of rigid rotors with unscaled harmonic vibrations, each in one conformer. The entropy of modes under about 100 cm⁻¹ is damped by Grimme's formula. All the methods share these terms.", "rates": "Transition-state theory from the free reactants over each saddle, with Eckart's tunnelling. That is in series with their meeting, as hard spheres 5 Å across, and with the products' parting, by detailed balance with such a meeting (or for a single product, with its falling apart at kT/h). They're forward rates, in the limit of high pressure, with any complex in a steady state. An error of 10 kJ/mol changes one eightfold at 300 °C. The shared entropies' error can be tenfold too, and isn't in the spread."}, "known_errors": ["Against measurements on small molecules, ωB97M-V missed three of our five marks. Its reaction enthalpies are off by 7 kJ/mol on average (8%) in 27 cases with no transition metal, which passed, and by 20 (24%) in 14 with one, which missed. Its 16 rates of abstraction are off threefold on average, which passed. Its 12 other rates are off twentyfold, and their changes between like cases by 106%, which missed. The worst are its only two of transition metals: Ti(NMe2)4 with NH3 is ten million times too slow, for no known reason, and Fe(CO)4 with H2, which changes spin, 20,000 times too fast. Its 20 activation energies are off by 7 kJ/mol (42%), which missed. In that order CCSD(T), which lacks that Ti case, is off by 6%, 16%, elevenfold, eightfold and 21%. Four more cases have no calculated rate. Nearly all the rates are of silanes and germanes, and none is of Mo, W, Ru, Rh or Ir, nor of an exchange between centres, a silylation, an addition to an oxo or a transfer of O.", "In 47 random cases with a rate, most of them small, a separate search from other random starts gave one over ten times higher in 1 (2%), by 300,000 times, and over ten times lower in 2.", "DFT refines only the potential's lowest saddle for a stage, unless that fails. "], "molecules": {"PtCl2(CO)": {"spin": "singlet", "charges_e": ["Pt +0.41"], "dipole_D": 1.05, "symmetry_number": 2}, "N2H4": {"spin": "singlet", "reacting_bonds": ["N–N 1.42 Å, order 1.08"], "charges_e": ["N -0.23"], "dipole_D": 2.04, "symmetry_number": 2}, "Pt(NH2)2Cl2(CO)": {"spin": "singlet", "reacting_bonds": ["Pt–N 1.90 Å, order 1.07", "Pt–N 2.02 Å, order 0.93"], "charges_e": ["Pt +0.55"], "dipole_D": 1.24, "symmetry_number": 1}}, "the_parted_bond_in_the_product": "N–N 3.27 Å, order 0.11", "reaction_enthalpy_at_298_K_kJ_mol": {"ωB97M-V": -25.2, "PW6B95-D3(BJ)": -22.9, "PBE0-D3(BJ)": -25.6, "r²SCAN-D4": -55.6, "CCSD(T)": -51.8, "range": "32.7 kJ/mol, 90% of their mean size", "signs": "agree"}, "of_which_zero_point_kJ_mol": -0.4, "reaction_entropy_at_298_K_J_mol_K": -164.4, "ωB97M-V_reaction_free_energy_at_1_bar_kJ_mol": {"100 °C": 36.2, "200 °C": 52.3, "300 °C": 68.1, "400 °C": 83.5}, "paths": [{"whole_spin": "singlet", "tries": 280, "path": "The lowest found. A lower one may exist.", "stages": [{"saddle_between": "the reactants' complex and the product, by descents in DFT", "imaginary_mode_cm-1": "481i", "enthalpy_over_the_free_reactants_at_298_K_kJ_mol": {"ωB97M-V": 53.9, "PBE0-D3(BJ)": 45.7, "r²SCAN-D4": 9.7, "CCSD(T)": 20.2, "range": "44.2 kJ/mol, 137% of their mean size", "signs": "agree"}, "of_which_zero_point_kJ_mol": -3.3, "entropy_at_298_K_J_mol_K": -176.9, "parting": ["N–N 2.13 Å, order 0.52"], "forming": ["Pt–N 1.96 Å, order 0.75", "Pt–N 2.19 Å, order 0.52"], "other_bonds_between_the_two": ["C–N 3.87 Å, order 0.13"], "charge_on_the_first_reactants_atoms_e": -0.1, "spin_on_them": 0.37, "structure_Å": "Pt 0.00 0.00 0.00; C -0.58 1.29 -1.27; O -0.91 2.06 -2.04; Cl -0.66 -1.75 -1.36; Cl 0.58 1.64 1.52; N 0.61 -1.33 1.31; H 1.03 -1.06 2.18; H 0.57 -2.32 1.11; N 2.08 -0.69 -0.09; H 2.65 -0.46 0.73; H 2.20 -1.67 -0.31"}], "lowest_complexes_found": [{"what": "the reactants' complex", "enthalpy_over_the_free_reactants_at_298_K_kJ_mol": {"ωB97M-V": -216.2, "PW6B95-D3(BJ)": -204.7, "PBE0-D3(BJ)": -211.8, "r²SCAN-D4": -210.2, "range": "11.5 kJ/mol, 5% of their mean size", "signs": "agree"}, "entropy_at_298_K_J_mol_K": -164.5, "parting": ["N–N 1.45 Å, order 1.06"], "forming": ["Pt–N 2.07 Å, order 0.56", "Pt–N 3.01 Å, order 0.05"], "charge_on_the_first_reactants_atoms_e": -0.28}]}], "rates": {"°C": [100, 200, 300, 400], "log10_rate_constant_cm3_per_molecule_and_s": {"ωB97M-V": [-23.1, -21.3, -20.1, -19.2], "PBE0-D3(BJ)": [-22.0, -20.4, -19.3, -18.5], "r²SCAN-D4": [-16.9, -16.4, -16.0, -15.7], "CCSD(T)": [-18.4, -17.6, -17.0, -16.5], "range": [6.2, 4.9, 4.1, 3.5]}, "ωB97M-V_log10_chance_per_collision": [-13.7, -12.0, -10.8, -9.9], "ωB97M-V_limited_at_300_°C_by": "a saddle", "ωB97M-V_tunnelling_factor_at_the_highest_saddle": [1.2, 1.1, 1.1, 1.0]}, "doubts": ["A single product has to lose its energy in collisions, so at a reactor's low pressure the rate can be far lower, or the product may fall apart in another way.", "Some of these results are doubtful; see the notes after them."], "notes_on_the_results": {"doubts": ["The singlet saddle mixes spins (⟨S²⟩ is 0.19 in ωB97M-V, for 0), so one determinant describes it poorly, and nothing was projected out.", "The singlet saddle didn't converge in PW6B95-D3(BJ).", "At 100 °C and 1 bar a complex's free energy in ωB97M-V is 154 kJ/mol under both the free reactants' and the products'. So once collisions have cooled it the pair can be held there, and the products may come far more slowly than this rate, which counts only free reactants."]}, "run_times": ["search over shapes, conformers and spins, with the learned potential OrbMol-v2, 3 runs (5 to 11 atoms): 16 to 77 s each on 4 vCPUs (AMD EPYC, Intel Xeon).", "ωB97X-D3(BJ) relaxations and vibrations, and single points in four functionals, in PySCF (5 atoms): 673 s on 16 vCPUs (AMD EPYC).", "ωB97X-D3(BJ) relaxations and vibrations, and single points in four functionals, in PySCF (6 atoms): 35 s on 4 vCPUs (AMD EPYC).", "ωB97X-D3(BJ) relaxations and vibrations, and single points in four functionals, in PySCF (11 atoms): 1,953 s on 8 vCPUs (AMD EPYC).", "search for a reaction's path, with the learned potential OrbMol-v2, 3 runs (11 atoms): 233 to 431 s each on 16 vCPUs (AMD EPYC).", "ωB97X-D3(BJ) saddle search and vibrations, and single points in four functionals, in PySCF (11 atoms): 4,977 s on 8 vCPUs (AMD EPYC).", "ωB97X-D3(BJ) relaxation of a complex, its vibrations, and single points in four functionals, in PySCF (11 atoms): 524 s on 8 vCPUs (AMD EPYC).", "CCSD(T) in a triple-zeta basis, and MP2 in that and a quadruple-zeta one, in PySCF, 2 runs (11 atoms): 1,692 to 1,925 s each on 16 vCPUs (AMD EPYC).", "CCSD(T) in a triple-zeta basis, and MP2 in that and a quadruple-zeta one, in PySCF (5 atoms): 563 s on 8 vCPUs (AMD EPYC).", "CCSD(T) in a triple-zeta basis, and MP2 in that and a quadruple-zeta one, in PySCF (6 atoms): 22 s on 4 vCPUs (AMD EPYC)."]}